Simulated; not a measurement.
{"reaction": "Ru(cyclo[CHCHCHCHN])(EtCp) + Si(CH3)(OSiH3)3 → Ru(cyclo[CHCHCHCHN])(CH3) + Si(OSiH3)3(cyclo[C(CH2CH3)CHCHCHCH])", "site": "Si(CH3)(OSiH3)3 stands for a methyl. The surface is a low-k SiOCH.", "what": "Exchange. It breaks Ru–C and Si–C, and makes Ru–C and Si–C.", "abbreviations": {"EtCp": "ethylcyclopentadienyl, C7H9"}, "about": "In area-selective deposition, unwanted growth often starts at a few sites or flaws of the surface that should stay bare. This is one first reaction at such a site, of a precursor, a fragment of one, an inhibitor, a co-reactant or a by-product. The second reactant is a small molecule that stands for one site of a surface, and its other groups only cap the bonds that would go on into the solid. It's free in the gas, so it lacks the solid's stiffness, crowding and neighbouring sites, and a cap that bends round and binds can set a value or a trend. Each molecule is taken as a monomer, though some dimerise, as many of Al's do. The entropies and rates are those of two free molecules, so they don't give a chance of sticking to a surface. The reaction was listed by rule, so the same pair may react faster in another way, and its molecules may never have been made. A complex may be held by a cap, and needn't be the lowest. Formulas show which atoms were joined at the start, and no multiple bonds.", "method": {"program": "PySCF 2.15.1, in Gaussian basis sets with density fitting. Elements beyond Kr have scalar-relativistic core potentials, and lighter ones no relativity.", "search": "The learned potential OrbMol-v2 searched each molecule's shapes, conformers and spins. It sought the path from random guesses with the bonds half made, and by drawing the free molecules together, and followed each saddle down on both sides. Isomers of one complex are taken to interconvert freely.", "structures": "The lowest few forms of each molecule and the lowest path's saddles were relaxed in ωB97X-D3(BJ), in def2-TZVP with def2-SVP on C and H. So were that path's intermediates, and the reactants' complex and the deepest one where the potential binds them by over 34 kJ/mol, in one whole spin. That functional also gave the harmonic vibrations (by finite differences), the dipoles, the Mayer bond orders and the Hirshfeld charges, whose free atoms are spherical, spin-restricted Hartree–Fock ones.", "energies": "Single points on those structures in def2-TZVPD, with no counterpoise correction. ωB97M-V is the main method, and each molecule has the spin that is lowest in it. Open shells are unrestricted, and so is a singlet saddle, pair's complex or molecule with a partly filled d shell, where ωB97X-D3(BJ) finds that lower. Those states were tested for stability only in that functional, from which the others start. The d⁰ molecules of Cr, Ru and Os were tested too, unless a doubt says otherwise, but are taken as open shells only where all four functionals prefer that by 8 kJ/mol or more, since exact exchange favours it. Other singlet molecules are restricted and untested. r²SCAN has no exact exchange, and usually puts barriers too low. Spin–orbit coupling is left out, but for the levels of free O, OH and halogen atoms, which are from separate first-order PBE0 runs in our DFT code.", "thermal_terms": "Ideal gases at 1 bar, of rigid rotors with unscaled harmonic vibrations, each in one conformer. The entropy of modes under about 100 cm⁻¹ is damped by Grimme's formula. All the methods share these terms.", "rates": "Transition-state theory from the free reactants over each saddle, with Eckart's tunnelling. That is in series with their meeting, as hard spheres 5 Å across, and with the products' parting, by detailed balance with such a meeting (or for a single product, with its falling apart at kT/h). They're forward rates, in the limit of high pressure, with any complex in a steady state. An error of 10 kJ/mol changes one eightfold at 300 °C. The shared entropies' error can be tenfold too, and isn't in the spread."}, "known_errors": ["Against measurements on small molecules, ωB97M-V missed three of our five marks. Its reaction enthalpies are off by 7 kJ/mol on average (8%) in 27 cases with no transition metal, which passed, and by 20 (24%) in 14 with one, which missed. Its 16 rates of abstraction are off threefold on average, which passed. Its 12 other rates are off twentyfold, and their changes between like cases by 106%, which missed. The worst are its only two of transition metals: Ti(NMe2)4 with NH3 is ten million times too slow, for no known reason, and Fe(CO)4 with H2, which changes spin, 20,000 times too fast. Its 20 activation energies are off by 7 kJ/mol (42%), which missed. In that order CCSD(T), which lacks that Ti case, is off by 6%, 16%, elevenfold, eightfold and 21%. Four more cases have no calculated rate. Nearly all the rates are of silanes and germanes, and none is of Mo, W, Ru, Rh or Ir, nor of an exchange between centres, a silylation, an addition to an oxo or a transfer of O.", "In 47 random cases with a rate, most of them small, a separate search from other random starts gave one over ten times higher in 1 (2%), by 300,000 times, and over ten times lower in 2.", "DFT refines only the potential's lowest saddle for a stage, unless that fails. ", "No site's model was checked against a measurement on a surface. So a small difference between two sites may be chance."], "molecules": {"Ru(cyclo[CHCHCHCHN])(EtCp)": {"spin": "singlet", "reacting_bonds": ["Ru–C 2.16 Å, order 0.53; summed over that group's 5 donor atoms, 2.51"], "charges_e": ["Ru +0.31"], "dipole_D": 1.69, "symmetry_number": 1}, "Si(CH3)(OSiH3)3": {"spin": "singlet", "reacting_bonds": ["Si–C 1.84 Å, order 1.22"], "charges_e": ["Si +0.57"], "dipole_D": 0.15, "symmetry_number": 3}, "Ru(cyclo[CHCHCHCHN])(CH3)": {"spin": "singlet", "reacting_bonds": ["Ru–C 2.03 Å, order 0.99"], "charges_e": ["Ru +0.39"], "dipole_D": 0.89, "symmetry_number": 1}, "Si(OSiH3)3(cyclo[C(CH2CH3)CHCHCHCH])": {"spin": "singlet", "reacting_bonds": ["Si–C 1.88 Å, order 0.92"], "charges_e": ["Si +0.55"], "dipole_D": 0.65, "symmetry_number": 1}}, "reaction_enthalpy_at_298_K_kJ_mol": {"ωB97M-V": 366.5, "PW6B95-D3(BJ)": 373.6, "PBE0-D3(BJ)": 363.3, "r²SCAN-D4": 357.3, "range": "16.3 kJ/mol, 4% of their mean size", "signs": "agree"}, "of_which_zero_point_kJ_mol": -9.8, "reaction_entropy_at_298_K_J_mol_K": 21.7, "ωB97M-V_reaction_free_energy_at_1_bar_kJ_mol": {"100 °C": 358.7, "200 °C": 356.8, "300 °C": 354.9, "400 °C": 353.0}, "paths": [{"whole_spin": "singlet", "tries": 272, "path": "The lowest found. A lower one may exist.", "stages": [{"saddle_between": "the reactants' complex and an intermediate that of the reacting bonds has only the old Ru–C and the new Ru–C, by descents on the potential, whose saddle is like this one", "imaginary_mode_cm-1": "120i", "enthalpy_over_the_free_reactants_at_298_K_kJ_mol": {"ωB97M-V": 249.1, "PW6B95-D3(BJ)": 240.6, "PBE0-D3(BJ)": 239.2, "r²SCAN-D4": 232.4, "range": "16.7 kJ/mol, 7% of their mean size", "signs": "agree"}, "of_which_zero_point_kJ_mol": 3.7, "entropy_at_298_K_J_mol_K": -233.4, "parting": ["Ru–C 2.10 Å, order 0.54; summed over that group's 5 donor atoms, 1.79", "Si–C 1.98 Å, order 0.83"], "forming": ["Ru–C 2.33 Å, order 0.41", "Si–C 3.35 Å, order 0.00"], "other_bonds_between_the_two": ["Ru–H 2.09 Å, order 0.14", "Ru–Si 2.53 Å, order 0.52"], "charge_on_the_first_reactants_atoms_e": 0.25, "structure_Å": "Ru 0.00 0.00 0.00; C -2.98 3.33 2.68; H -3.61 2.55 2.23; H -3.03 4.22 2.02; H -3.42 3.60 3.65; C -1.54 2.85 2.85; H -0.94 3.65 3.32; H -1.50 2.01 3.55; C -0.85 2.46 1.57; C 0.42 1.70 1.50; H 1.04 1.49 2.37; C 0.94 1.87 0.18; H 1.98 1.79 -0.13; C -0.19 2.20 -0.62; H -0.15 2.41 -1.69; C -1.22 2.73 0.29; H -2.15 3.20 -0.04; C 1.84 -1.12 -0.14; H 2.75 -0.86 0.40; C 0.84 -2.04 0.27; H 0.83 -2.64 1.17; C -0.13 -2.04 -0.78; H -1.06 -2.61 -0.81; N 0.23 -1.22 -1.81; C 1.42 -0.63 -1.42; H 1.94 0.06 -2.08; C -2.28 -0.07 0.50; H -2.01 0.29 -0.51; H -2.82 0.76 0.95; H -2.92 -0.95 0.32; Si -1.27 -0.83 2.03; O -1.73 -2.42 1.83; Si -1.46 -3.70 2.82; H -0.06 -4.19 2.67; H -2.38 -4.79 2.42; H -1.68 -3.35 4.24; O 0.09 -1.00 2.98; Si 0.34 -0.59 4.55; H -0.63 -1.22 5.47; H 1.71 -1.06 4.90; H 0.29 0.88 4.74; O -2.26 -0.19 3.20; Si -3.81 -0.33 3.67; H -4.11 -1.72 4.12; H -4.74 0.02 2.56; H -4.04 0.61 4.80"}, {"saddle_between": "an intermediate that of the reacting bonds has only the old Ru–C and the new Ru–C and the products' complex, by descents on the potential, whose saddle is like this one", "imaginary_mode_cm-1": "122i", "enthalpy_over_the_free_reactants_at_298_K_kJ_mol": {"ωB97M-V": 301.9, "PW6B95-D3(BJ)": 302.4, "PBE0-D3(BJ)": 294.6, "r²SCAN-D4": 279.5, "range": "22.9 kJ/mol, 8% of their mean size", "signs": "agree"}, "of_which_zero_point_kJ_mol": 4.2, "entropy_at_298_K_J_mol_K": -233.8, "parting": ["Ru–C 2.01 Å, order 0.71; summed over that group's 5 donor atoms, 1.62", "Si–C 3.37 Å, order 0.04"], "forming": ["Ru–C 2.09 Å, order 0.98", "Si–C 2.05 Å, order 0.72"], "other_bonds_between_the_two": ["Ru–Si 2.73 Å, order 0.28"], "charge_on_the_first_reactants_atoms_e": 0.25, "structure_Å": "Ru 0.00 0.00 0.00; C 2.01 4.37 -0.51; H 2.92 4.90 -0.85; H 1.52 4.99 0.25; H 1.33 4.29 -1.37; C 2.38 2.99 0.04; H 2.92 2.41 -0.72; H 3.07 3.12 0.88; C 1.11 2.20 0.46; C 0.28 1.85 -0.73; H 0.65 1.93 -1.75; C -1.08 1.90 -0.29; H -1.93 1.84 -0.97; C -1.11 2.70 0.96; H -2.03 3.01 1.46; C 0.14 2.91 1.39; H 0.44 3.40 2.32; C 0.89 -1.01 -1.86; H 1.47 -0.53 -2.64; C -0.53 -1.12 -1.77; H -1.27 -0.77 -2.49; C -0.80 -1.85 -0.57; H -1.75 -2.21 -0.19; N 0.39 -2.17 0.08; C 1.39 -1.64 -0.70; H 2.43 -1.72 -0.39; C -1.19 -0.09 1.71; H -1.09 -1.10 2.14; H -0.87 0.63 2.48; H -2.26 0.10 1.50; Si 2.05 0.79 1.61; O 2.57 1.86 2.76; Si 2.44 1.75 4.40; H 1.02 1.60 4.81; H 3.23 0.60 4.92; H 2.98 3.01 4.96; O 1.58 -0.46 2.54; Si 1.81 -2.05 2.87; H 0.52 -2.75 3.02; H 2.55 -2.12 4.16; H 2.66 -2.68 1.83; O 3.37 0.34 0.75; Si 4.93 0.19 1.25; H 5.62 -0.74 0.32; H 4.98 -0.36 2.63; H 5.61 1.51 1.22"}], "lowest_complexes_found": [{"what": "the products' complex", "enthalpy_over_the_free_reactants_at_298_K_kJ_mol": {"ωB97M-V": 167.4, "PW6B95-D3(BJ)": 182.5, "PBE0-D3(BJ)": 155.0, "r²SCAN-D4": 142.6, "range": "39.9 kJ/mol, 25% of their mean size", "signs": "agree"}, "entropy_at_298_K_J_mol_K": -227.0, "parting": ["Ru–C 2.21 Å, order 0.59; summed over that group's 5 donor atoms, 1.15", "Si–C 3.52 Å, order 0.00"], "forming": ["Ru–C 2.14 Å, order 0.91", "Si–C 1.87 Å, order 0.94"], "other_bonds_between_the_two": ["Ru–Si 2.35 Å, order 0.74", "Ru–H 1.58 Å, order 0.59"], "charge_on_the_first_reactants_atoms_e": 0.26}, {"what": "an intermediate that of the reacting bonds has only the old Ru–C and the new Ru–C", "enthalpy_over_the_free_reactants_at_298_K_kJ_mol": {"ωB97M-V": 183.6, "PW6B95-D3(BJ)": 185.7, "PBE0-D3(BJ)": 177.5, "r²SCAN-D4": 167.9, "range": "17.8 kJ/mol, 10% of their mean size", "signs": "agree"}, "entropy_at_298_K_J_mol_K": -220.6, "parting": ["Ru–C 2.20 Å, order 0.52; summed over that group's 5 donor atoms, 2.33", "Si–C 2.60 Å, order 0.16"], "forming": ["Ru–C 2.15 Å, order 0.90", "Si–C 3.44 Å, order 0.00"], "other_bonds_between_the_two": ["Ru–Si 2.32 Å, order 0.78", "C–Si 2.68 Å, order 0.20"], "charge_on_the_first_reactants_atoms_e": 0.34}]}], "rates": {"°C": [100, 200, 300, 400], "log10_rate_constant_cm3_per_molecule_and_s": {"ωB97M-V": [-60.9, -51.7, -45.7, -41.4], "PW6B95-D3(BJ)": [-61.2, -51.8, -45.7, -41.4], "PBE0-D3(BJ)": [-60.0, -50.9, -45.0, -40.8], "r²SCAN-D4": [-58.6, -49.2, -43.6, -39.7], "range": [2.6, 2.6, 2.1, 1.7]}, "ωB97M-V_log10_chance_per_collision": [-51.2, -42.1, -36.1, -31.9], "ωB97M-V_limited_at_300_°C_by": "a saddle", "ωB97M-V_tunnelling_factor_at_the_highest_saddle": [1.0, 1.0, 1.0, 1.0]}, "run_times": ["search over shapes, conformers and spins, with the learned potential OrbMol-v2, 2 runs (26 to 32 atoms): 200 to 277 s each on 16 vCPUs (AMD EPYC, Intel Xeon).", "ωB97X-D3(BJ) relaxations and vibrations, and single points in four functionals, in PySCF, 2 runs (14 to 26 atoms): 1,523 to 8,035 s each on 8 vCPUs (AMD EPYC).", "search over shapes, conformers and spins, with the learned potential OrbMol-v2, 2 runs (14 to 20 atoms): 53 to 109 s each on 4 vCPUs (AMD EPYC).", "ωB97X-D3(BJ) relaxations and vibrations, and single points in four functionals, in PySCF, 2 runs (20 to 32 atoms): 697 to 6,096 s each on 16 vCPUs (AMD EPYC, Intel Xeon).", "search for a reaction's path, with the learned potential OrbMol-v2 (46 atoms): 4,458 s on 16 vCPUs (Intel Xeon).", "ωB97X-D3(BJ) saddle search and vibrations, and single points in four functionals, in PySCF, 2 runs (46 atoms): 25,388 to 28,013 s each on 32 vCPUs (AMD EPYC).", "ωB97X-D3(BJ) relaxation of a complex, its vibrations, and single points in four functionals, in PySCF, 2 runs (46 atoms): 26,180 to 35,534 s each on 32 vCPUs (AMD EPYC).", "search for a reaction's path, with the learned potential OrbMol-v2 (46 atoms): 2,288 s on 32 vCPUs (Intel Xeon)."]}